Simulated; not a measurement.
{"property": "how strain changes a point defect's energies", "host": "silicon", "formula": "Si", "defect": "Zr on a site of Si", "symbol": "Zr_Si", "method": "Plane-wave PAW DFT, in a supercell of 256 sites with one k-point away from Γ, Gaussian smearing of 0.01 eV and no symmetry, at 0 K and without vibrations, dispersion or spin–orbit coupling. Each charge starts from its own lowest site, structure and spin, which a search of many sites, rebonded shapes and random moves had found in r²SCAN and HSE06, without strain. HSE06 relaxed the atoms to 0.005 eV/Å without strain, and to 0.01 at each strain of the series. DD-r²SCAN and r²SCAN each moved the atoms again, without strain. Each method has its own lattice and elastic constants, and its cutoff's middle is 390 eV in HSE06, 450 eV in DD-r²SCAN and 450 eV in r²SCAN. DD-r²SCAN is a dielectric-dependent global hybrid on r²SCAN, whose 8.5% of exact exchange is the inverse of r²SCAN's optical permittivity. G₀W₀ gives only the slope of the host's gap, on r²SCAN's orbitals and lattice and among 6×6×6 k-points, and warned that its gap or screening isn't converged. Each relaxed cell was searched for lower electronic states. A strained one starts from the unstrained structure and magnetic order, so another form may come lower under strain. Dipoles come from the stress less the perfect supercell's, averaged over the defect's own symmetry.", "known_error": "Against measurements, and as a share of their mean size, HSE06 missed the volumes of 12 dopants in Si, Ge, GaAs and diamond by 20% on average, the pressure shifts of 16 levels in Si, Ge, GaAs and InP by 19%, and the traceless dipoles of 6 defects in Si and diamond by 26%, with every clear sign right. Most of those levels' shifts are largely the band's own. No other host was checked, and so no oxide or nitride.", "definitions": "Strain and stress are positive in tension. The conventional cell's a lies along x and its b in the plane of x and y, and tensors are listed as xx, yy, zz, yz, xz and xy. The elastic dipole is minus the formation energy's slope in the strain, with the atoms' chemical potentials fixed. The relaxation volume is that energy's slope in the pressure, where 1 Å³ is 6.24 meV/GPa. It's the crystal's change of volume at a fixed number of sites. An atom's listed neighbours are only its nearest, and may leave out bonds that are over about a tenth longer. Under biaxial strain the crystal is a film on the named plane with a free face, and under uniaxial stress a bar along the named direction with free sides, both by linear elasticity. Slopes are for the printed orientation under each equivalent plane or direction. The series takes at each sign the one that lowers the energy most, as if the defect could turn.", "notes": [], "host_crystal": {"space_group": "Fd-3m", "a_b_c_Å": {"HSE06": [5.439, 5.439, 5.439], "DD-r²SCAN": [5.438, 5.438, 5.438], "r²SCAN": [5.444, 5.444, 5.444]}, "volume_per_atom_Å3": {"HSE06": 20.11, "DD-r²SCAN": 20.1, "r²SCAN": 20.17}, "bulk_modulus_GPa": {"HSE06": 98, "DD-r²SCAN": 99, "r²SCAN": 97}, "elastic_constants_in_HSE06_GPa": {"C11": 169, "C12": 63, "C44": 81}, "band_gap_eV": {"HSE06": 1.14, "DD-r²SCAN": 1.13, "r²SCAN": 0.77}, "gap_under_pressure_meV_per_GPa": {"HSE06": -17.8, "DD-r²SCAN": -17.0, "r²SCAN": -17.7, "G₀W₀": -15.4}}, "states": [{"charge": 0, "net_spin_μB": 0, "structure_in_HSE06": {"point_group_within_0.04_Å": "3m", "in_words": "One Zr has 3 Si at 2.54 Å and 1 Si at 2.85 Å, and lies 0.89 Å from a site of Si, which in the perfect crystal has 4 neighbours at a mean 2.35 Å. The host's other largest moves are Si by 0.39 Å, Si by 0.32 Å, Si by 0.32 Å and Si by 0.32 Å.", "nearest_atoms_Å": ["Zr 0.00 0.00 0.00", "Si 0.93 0.93 2.17", "Si 0.93 -2.17 -0.93", "Si -2.17 0.93 -0.93", "Si -1.65 -1.65 1.65"]}, "Bader_charges_and_volumes_in_HSE06": "Zr +1.42 e and 17.2 Å³", "elastic_dipole_eV": {"HSE06": [3.8, 3.8, 3.8, 5.8, 5.8, -5.8], "DD-r²SCAN": [4.2, 4.2, 4.2, 5.8, 5.8, -5.8], "r²SCAN": [4.0, 4.0, 4.0, 5.7, 5.7, -5.7]}, "relaxation_volume_Å3": {"HSE06": 6.2, "DD-r²SCAN": 6.8, "r²SCAN": 6.6}, "slopes_of_the_formation_energy": {"meV_per_%_of_biaxial_strain": {"(0 0 1), (0 1 0), (1 0 0)": {"HSE06": -48, "DD-r²SCAN": -53, "r²SCAN": -51}}, "meV_per_%_of_strain_under_uniaxial_stress": {"[1 1 0], [1 0 -1], [0 1 -1]": {"HSE06": 39, "DD-r²SCAN": 37, "r²SCAN": 37}, "[1 -1 0], [0 1 1], [1 0 1]": {"HSE06": -84, "DD-r²SCAN": -86, "r²SCAN": -85}}}}], "agreement_of_the_methods": "Each of the defect's volumes and slopes has 3 methods. Of the 4 that aren't close to zero, they agree on every sign, and their range is a median 7% of the largest size.", "series_in_HSE06": {"hydrostatic_pressure": {"volume_change_%": [-1.5, 0.0, 1.5], "pressure_GPa": [1.52, 0.0, -1.42], "band_gap_eV": [1.109, 1.136, 1.162], "charge_0": {"change_in_formation_energy_meV": [53, 0, -61], "mean_distance_from_Zr_to_its_3_nearest_Si_Å": [2.533, 2.54, 2.548]}}, "biaxial_strain_on_(0 0 1)_unless_another_is_named": {"strain_%": [-2.0, -1.0, 0.0, 1.0, 2.0], "stress_GPa": [-3.92, -1.9, 0.0, 1.8, 3.49], "volume_change_per_unit_strain": 1.26, "band_gap_eV": [0.89, 1.015, 1.136, 0.965, 0.799], "charge_0": {"change_in_formation_energy_meV": [49, 36, 0, -59, -139], "mean_distance_from_Zr_to_its_3_nearest_Si_Å": [2.528, 2.533, 2.54, 2.548, 2.556]}}, "uniaxial_stress_along_[1 1 0]_unless_another_is_named": {"strain_%": [-1.0, 0.0, 1.0], "stress_GPa": [-1.76, 0.0, 1.7], "volume_change_per_unit_strain": 0.59, "band_gap_eV": [1.027, 1.136, 1.048], "charge_0": {"direction": ["[1 1 0]", null, "[1 -1 0]"], "change_in_formation_energy_meV": [-46, 0, -87], "mean_distance_from_Zr_to_its_3_nearest_Si_Å": [2.54, 2.54, 2.546]}}}, "run_times": ["HSE06 relaxation and search for lower states of the perfect supercell, in the DFT code (256 atoms): 30 s on one H200.", "HSE06 relaxation and search for lower states, in the DFT code (256 atoms): 47 s on one H200.", "HSE06 relaxations and searches for lower states under strain of the perfect supercell, in the DFT code, 2 runs (256 atoms): 59 to 105 s each on one H100.", "HSE06 relaxations and searches for lower states under strain of the perfect supercell, in the DFT code, 2 runs (256 atoms): 61 to 65 s each on one H200.", "HSE06 relaxations and searches for lower states under strain, in the DFT code (256 atoms): 315 s on one H200.", "DD-r²SCAN relaxation and search for lower states of the perfect supercell, in the DFT code (256 atoms): 47 s on one H200.", "DD-r²SCAN relaxation and search for lower states, in the DFT code (256 atoms): 69 s on one H200.", "r²SCAN relaxation and search for lower states of the perfect supercell, in the DFT code (256 atoms): 158 s on 16 vCPUs (AMD EPYC).", "r²SCAN relaxation and search for lower states, in the DFT code (256 atoms): 407 s on 16 vCPUs (AMD EPYC)."]}